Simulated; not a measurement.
{"property": "local vibrational modes of a defect", "host": "α-quartz SiO₂", "formula": "SiO2", "defect": "Al on a site of Si paired with Al on a site of Si", "symbol": "Al_Si–Al_Si", "charge": "-1", "space_group_of_the_host": "P3_221", "series": ["Local modes of Al on a site of Si paired with another defect, in α-quartz SiO₂", "Local modes of Al_Si–Al_Si in α-quartz SiO₂, by charge", "Local modes of Al_Si–Al_Si(-1) across hosts"], "method": "Every value is calculated by DFT, and not measured, in the plane-wave PAW program VASP 6.6.1, and is in the meta-GGA r²SCAN unless it's under another method's name. The cell has 72 sites, on the lattice of r²SCAN in our DFT code, with one mean-value k-point, a cutoff of 500 eV and the PAW files Al, O_GW_new and Si. Its charge has a uniform background, and its forces no correction for that. Each run began with a rough one in PBEsol, from neutral atoms, whose mismatch in charge can set off a BRMIX warning there. The form and spin that it starts from were the lowest at this charge in HSE06, in a search of many sites, shapes and spins in our DFT code, on an earlier build, in which this charge is stable for some Fermi levels. That leaves out states whose carrier spreads into the host's bands. Such a search misses a lower form in about 4% of cases. r²SCAN relaxed that start, and moved the light atom (Al#1) by ±0.02 Å along three axes. The other force constants began as the perfect supercell's in r²SCAN, with guessed springs for new bonds. Those that a local mode needs were then calculated, by further moves along it, until at least 95% of it lay along calculated moves. That analysis is by our own code. To compare methods, the screened hybrid HSE06 and the GGAs PBEsol and RPBE were each set to relax the defect in that cell, and to move one light atom there along its stiffest axis. All keep that one lattice. Each method's own would change its values. There is no dispersion term, spin–orbit coupling, temperature or zero-point expansion of the lattice.", "lab_check": "For modes of heavier atoms, r²SCAN passed a check against 45 measured lines in semiconductors, with none in an oxide. It found no mode for one. Its harmonic values of the rest were 2.0% off on average and 9% at worst, and its changes between defects in one host were 8% off, with the right sign in 269 of the 270 that were over 3%. HSE06 was about 2% off, and PBEsol and RPBE 3 to 4% too low. Over both H and heavier atoms, 45 isotope shifts were 4.6% off. Most of the measured lines were read in abstracts, reviews and tables, and no mode in a gap of the host's bands was among them.", "known_error": "In 95 defects in oxides, nitrides and other crystals with wide gaps, a cell of about twice this size changed local modes by 0.5% on average and 2.6% at most, but for one that relaxed otherwise. A 2×2×2 k-mesh changed those of about 120 defects by 0.2% on average and 3% at most. Harder PAW files at 950 eV changed 115 defects' modes by 0.5% on average and 7% at most. Moving every atom changed three defects' by at most 0.2%. A mode near a band's edge can count as local in one cell and not in another, and one can be missed if it's weakly localised, above all in a gap, or if it lies mostly on a displaced neighbour. Under 1,000 cm⁻¹ HSE06's values, which come from its forces, are now and then rough. ", "definitions": "A local mode here lies outside the perfect crystal's phonon bands (over 1% above their top, or in a gap and 2.5% clear of them), and has at least 30% of its kinetic energy on the light atoms and their neighbours. The defect's other atoms may have modes of their own, which are given apart, and only where they were calculated and lie over 2% above the bands. The point group is that of the atoms within about 3 Å of the defect, to 0.05 Å. Modes that it makes degenerate are given as one, at their mean, since the cell's shape and its k-points can split them, and can lower the point group too. Wavenumbers are harmonic unless they're called anharmonic, and are for each element's commonest isotope. Whether a mode shows in infrared absorption or Raman scattering isn't calculated. A light atom's force constants and own wavenumbers are with every other atom held, along its three principal axes, and aren't lines of a spectrum. Its quartiles are those of the wavenumbers among which its kinetic energy along that axis is shared once all atoms move. Inside the host's bands these are rough, since they rest mostly on the perfect crystal's force constants, and are no sharp lines. A small v is a vacancy.", "structure_in_r²SCAN": {"shape": "One Al lies on a 4-fold site of Si, with 4 O at 1.71 to 1.80 Å. One Al lies on a 4-fold site of Si, with 4 O at 1.71 to 1.79 Å. Those two atoms are 3.30 Å apart.", "point_group": "C1", "atoms_Å": {"Al#1": "0.000 0.000 0.000", "O#2": "-0.577 -1.486 0.621", "O#3": "-0.912 0.549 -1.343", "O#4": "0.157 1.182 1.234", "O#5": "1.673 -0.255 -0.593", "Al#6": "2.634 0.486 -1.919"}, "largest_force_left_eV/Å": 0.006}, "electrons_in_r²SCAN": {"net_spin_μB": 1, "moments_in_the_atoms'_spheres_μB": {"O#4": 0.07, "O#5": 0.65}, "least_gap_within_one_spin_at_the_k_point_eV": 0.9, "energies_of_other_net_spins_above_it_unrelaxed_eV": {"3 μB": 6.95}}, "top_of_the_host's_phonon_bands_in_r²SCAN": "1226 cm⁻¹, from the force constants of a perfect cell of 144 sites. Those lack the long-range field of the longest longitudinal optical waves, which may lie higher, or in a gap. Without that field a gap among the optical bands can also close, and a mode in it then isn't listed.", "local_modes": "In r²SCAN none was found about Al#1, whose motion is shared among the host's own modes, or only weakly localised.", "light_atoms_in_r²SCAN": [{"atom": "Al#1", "neighbours_Å": {"O#2": 1.71, "O#3": 1.714, "O#4": 1.716, "O#5": 1.793}, "principal_axes": [{"axis": "-0.10 -0.80 0.59", "force_constant_eV/Å²": 34.7, "own_wavenumber_cm⁻¹": 591, "quartiles_cm⁻¹": [230, 550, 750]}, {"axis": "0.56 0.45 0.70", "force_constant_eV/Å²": 32.7, "own_wavenumber_cm⁻¹": 574, "quartiles_cm⁻¹": [250, 540, 710]}, {"axis": "0.82 -0.40 -0.41", "force_constant_eV/Å²": 21.2, "own_wavenumber_cm⁻¹": 463, "quartiles_cm⁻¹": [240, 380, 530]}]}], "own_wavenumber_of_Al#1_along_its_stiffest_axis": {"by_method_cm⁻¹": {"r²SCAN": 591, "HSE06": 598, "PBEsol": 554, "RPBE": 555}, "methods'_range_as_%_of_their_mean": 7.6}, "bonds_by_method_Å": {"mean from Al#1 to O#2, O#3 and O#4": {"r²SCAN": 1.714, "HSE06": 1.706, "PBEsol": 1.73, "RPBE": 1.735}}, "host_crystal": {"primitive_cell_Å": ["4.9192 0.0000 0.0000", "-2.4596 4.2602 0.0000", "0.0000 0.0000 5.4160"], "supercell_matrices": {"72 sites": [[-1, -2, -1], [1, 2, -1], [2, 0, -1]]}}, "run_times": ["r²SCAN relaxation, force constants and local modes, in VASP, in the small cell (72 atoms): 7,711 s on 16 vCPUs (Intel Xeon).", "HSE06 relaxation and displacements, in VASP, in the small cell (72 atoms): 1,702 s on 32 vCPUs (AMD EPYC).", "PBEsol relaxation and displacements, in VASP, in the small cell (72 atoms): 697 s on 16 vCPUs (AMD EPYC).", "RPBE relaxation and displacements, in VASP, in the small cell (72 atoms): 819 s on 16 vCPUs (AMD EPYC).", "r²SCAN single point at another spin, in VASP, in the small cell (72 atoms): 197 s on 16 vCPUs (Intel Xeon)."]}